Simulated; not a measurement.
{"material": "Cmcm YSi(001) on I4/mmm KAgO(110)", "family": "metals on semiconductors and insulators", "design": {"substrate": "KAgO", "film": "YSi", "fit": 1}, "method": "One abrupt interface between two stoichiometric slabs in vacuum, at 0 K, with the film strained to the substrate. Indices are on the axes of each space group's standard setting. Each crystal was relaxed beforehand in r²SCAN+rVV10 in VASP. The learned potential PET-MAD ranked its faces and endings, and with D3 chose the arrangement, and but for magnetic metals and some other magnets set the film's thinning and inner displacements and each slab's far face, which DFT holds as they are. r²SCAN+rVV10 in our DFT code (PAW, 480 eV, dipole correction) relaxed up to 6 Å on each side of the interface, and the same atoms of each slab alone, for up to three pairs of endings. The values are those of the pair with the highest work of separation less the cost of its two cuts, which is the potential's less what the bare slabs gain in DFT. Band edges are those of the unstrained bulk crystals in HSE06, plus any spin–orbit shift from r²SCAN in VASP, lined up by the atoms' potentials in each slab's middle, and followed to the interface along any field there.", "check_against_measurements": {"summary": "The barriers were compared with published measurements on 249 pairs, whatever face was measured and with a pair's two barriers related by its measured gap, and were 0.45 eV off for electrons and 0.53 for holes (root mean square), with the largest misses on wide gaps. Their differences between two substrates under one metal beat predicting none, though for electrons only narrowly without the gaps of over 5 eV, but those between two metals on one substrate didn't: they were 0.44 eV off against 0.38, though 70% of those measured at 0.2 eV or more had the right sign. The works were compared with those of 62 pairs, mostly from liquid drops on ceramics or glass and then raised by 28% (the median by which the solid metals' calculated surface energies exceed their liquids' measured surface tensions), and were 0.76 J/m² too high on average, most of all on nitrides, SiC and diamond, and their differences were worse than predicting none (1.04 against 0.54 J/m²). The dipole is unchecked. Where two metals' barriers were calculated to differ by 0.65 eV or more, the measured difference was typically a third of that, so a ranking of metals is the calculation's, and may not hold in real contacts. The 25 electron barriers that were calculated at 0.6 eV or less, with 1.5 eV or more for holes, were 0.5 eV too low on average. About a fifth of the library was added after this comparison: most of its magnets, ordered alloys and semimetals, every crystal of over 24 atoms, and those with Pr, Nd or a noble gas. Eleven electron barriers with those metals, seven of them Cr's, were then 0.77 eV off, or 0.43 without Cr on BN, which was 2.2 eV too low. Three more were stopped unfinished.", "properties": {"electron barrier": {"bar": "missed, with an error in a change of substrate of 0.63 eV, against a bar of 0.40 and 1.31 for predicting no change", "least_change_taken_as_resolved": "0.65 eV"}, "hole barrier": {"bar": "missed, with an error in a change of substrate of 0.80 eV, against a bar of 0.40 and 1.71 for predicting no change", "least_change_taken_as_resolved": "0.8 eV"}}, "failed": {"a barrier's change between two metals on one substrate": "an error of 0.44 eV, against a bar of 0.40 and 0.38 for predicting no change", "work of separation": "an error in a change of 1.04 J/m², against a bar of 0.45 and 0.54 for predicting no change"}}, "known_limit": "Against measurements of liquid metals on crystals with a gap, this method's works of separation did worse than predicting no change. They are those of ideal, clean faces, and can be many times the measured ones, above all on diamond, SiC and nitrides. Our DFT code often warns that a k-mesh, which is shifted off Γ, lacks the crystal's symmetry. For 107 bulk crystals with that warning, the HSE06 gaps were within 0.1 eV of VASP's. Its effect on the slabs is untested.", "warnings": ["Nothing tests how far the two crystals would react in time, or whether this interface could be grown. Other faces, endings or oxygen contents can give very different values."], "caution": "Some of these results are doubtful; see the notes after them.", "substrate": {"formula": "KAgO", "space_group": "I4/mmm", "lattice_lengths_A": [9.773, 9.773, 5.406], "face": "(110)", "cells_in_the_ending": 1, "outer_planes_before_relaxing": "K₂AgO₂, Ag₂ at 2.2 Å", "on_the_relaxed_bare_face": "each element's outermost atom lies at a depth of 0.0 Å for K, 0.2 Å for Ag and 0.2 Å for O", "hse06_gap_eV": 2.96, "r2scan_rvv10_gap_without_spin_orbit_coupling_eV": 1.88, "spin_orbit_coupling_included": true, "bare_ionisation_energy_eV": 4.22, "bare_electron_affinity_eV": 1.26}, "film": {"formula": "YSi", "space_group": "Cmcm", "lattice_lengths_A": [4.276, 10.526, 3.837], "face": "(001)", "cells_in_the_ending": 1, "outer_planes_before_relaxing": "YSi, YSi at 1.9 Å", "on_the_relaxed_bare_face": "each element's outermost atom lies at a depth of 0.0 Å for Si and 0.0 Å for Y", "note": "The lattice lengths are the unstrained crystal's, and the bare levels the strained film's.", "bare_work_function_eV": 3.26}, "fit": "5 cells of YSi(001) on 3 of KAgO(110), with [110] along [001], in 112.1 Å² and 168 atoms; the film is strained by +4.8% and −5.0% in the plane and −0.4% along its normal", "values": {"electron_barrier_eV": 0.23, "hole_barrier_eV": 2.73, "work_of_separation_J_per_m2": 1.24, "shortest_distance_across_A": 2.14, "interface_dipole_eV": 1.77}, "standard_errors": {"electron_barrier_eV": 0.2, "hole_barrier_eV": 0.2, "interface_dipole_eV": 0.2}, "definitions": {"electron_barrier_eV": "The substrate's conduction edge less the Fermi level.", "hole_barrier_eV": "The Fermi level less the substrate's valence edge.", "work_of_separation_J_per_m2": "The energy to part the interface into two relaxed slabs, with the film still strained.", "shortest_distance_across_A": "The shortest distance between an atom of the substrate and one of the film.", "interface_dipole_eV": "How far joining raises the film's levels against the substrate's, from where a common vacuum level puts them.", "standard_errors": "Rough allowances for tied endings, a field in a slab, charge in r²SCAN's bands or a semimetal's gap on the k-mesh. They aren't statistical, and leave out the method's own error."}, "search": ["the learned potential PET-MAD, with D3's dispersion, relaxed 32 placings, and has a work of separation of 1.46 J/m² for this one", "KAgO ends, before relaxing and in one cell of its face, in K₂AgO₂, Ag₂ at 2.2 Å", "YSi ends, before relaxing and in one cell of its face, in YSi, YSi at 1.9 Å"], "other_endings": [], "bonding": "shortest distance across 2.14 Å (Y–O, the film's atom first); contacts within 1.17 times their covalent radii and 0.7 Å of both atoms' shortest: Y–O 5.4 per nm² at 2.14–2.24 Å, Si–Ag 1.8 per nm² at 2.47–2.56 Å, Y–Ag 1.8 per nm² at 2.76–2.90 Å, Si–K 3.6 per nm² at 3.06–3.36 Å", "structure": {"cell_A": [[5.406, 0.0, 0.0], [-2.703, 20.731, 0.0], [0.0, 0.0, 44.8]], "symbols": "K K Ag O O Ag Ag O O Ag K K K K Ag O O Ag Ag O O Ag K K K K Ag O O Ag Ag O O Ag K K K K Ag O O Ag Ag O O Ag K K K K Ag O O Ag Ag O O Ag K K K K Ag O O Ag Ag O O Ag K K K K Ag O O Ag Ag O O Ag K K K K Ag O O Ag Ag O O Ag K K K K Ag O O Ag Ag O O Ag K K Y Si Y Si Y Si Y Si Y Si Y Si Y Si Y Si Y Si Y Si Y Si Y Si Y Si Y Si Y Si Y Si Y Si Y Si Y Si Y Si Y Si Y Si Y Si Y Si Y Si Y Si Y Si Y Si Y Si Y Si", "substrate_atoms": 108, "positions_from_the_learned_potential_A": [[0.0, 16.1, 7.23], [2.71, 18.45, 7.23], [2.7, 13.82, 7.51], [2.71, 15.87, 7.52], [0.0, 18.68, 7.51], [0.0, 18.65, 9.56], [2.7, 15.91, 9.56], [-0.0, 18.68, 11.61], [2.7, 15.87, 11.61], [2.7, 13.82, 11.63], [2.7, 18.52, 11.77], [-0.0, 16.03, 11.77], [2.7, 16.03, 14.26], [-0.0, 18.52, 14.26], [0.0, 13.82, 14.4], [-0.0, 15.87, 14.42], [2.7, 18.68, 14.42], [2.7, 18.66, 16.47], [-0.0, 15.89, 16.47], [2.7, 18.68, 18.52], [-0.0, 15.87, 18.52], [0.0, 13.82, 18.54], [-0.0, 18.52, 18.68], [2.7, 16.03, 18.68], [-0.02, 16.0, 21.19], [2.63, 18.45, 21.18], [0.01, 20.69, 21.62], [2.68, 15.82, 21.72], [-0.1, 18.64, 21.59], [-0.36, 18.61, 23.61], [3.05, 15.46, 23.72], [-0.46, 18.54, 25.68], [3.43, 14.83, 25.66], [2.16, 0.18, 25.94], [2.25, 19.2, 25.33], [0.42, 16.0, 25.5], [0.0, 2.28, 7.23], [2.71, 4.63, 7.23], [0.0, 20.73, 7.51], [2.71, 2.05, 7.52], [0.0, 4.86, 7.51], [0.0, 4.83, 9.56], [2.7, 2.08, 9.56], [-0.0, 4.86, 11.61], [2.7, 2.05, 11.61], [2.7, 0.0, 11.63], [2.7, 4.7, 11.77], [-0.0, 2.21, 11.77], [2.7, 2.21, 14.26], [-0.0, 4.7, 14.26], [0.0, 0.0, 14.4], [-0.0, 2.05, 14.42], [2.7, 4.86, 14.42], [2.7, 4.84, 16.47], [-0.0, 2.07, 16.47], [2.7, 4.86, 18.52], [-0.0, 2.05, 18.52], [0.0, 0.0, 18.54], [-0.0, 4.7, 18.68], [2.7, 2.21, 18.68], [0.1, 2.2, 21.19], [2.78, 4.68, 21.14], [0.06, 6.99, 21.35], [2.81, 2.02, 21.64], [0.08, 4.94, 21.53], [0.11, 5.28, 23.54], [3.12, 2.01, 23.66], [0.05, 5.44, 25.67], [3.45, 2.33, 25.67], [0.51, 7.45, 25.47], [2.89, 4.99, 25.12], [0.6, 2.86, 25.53], [2.71, 9.19, 7.23], [0.0, 11.54, 7.23], [0.0, 6.91, 7.51], [0.0, 8.96, 7.52], [2.71, 11.77, 7.51], [2.71, 11.74, 9.56], [0.0, 9.0, 9.56], [2.7, 11.77, 11.61], [-0.0, 8.96, 11.61], [-0.0, 6.91, 11.63], [-0.0, 11.61, 11.77], [2.7, 9.12, 11.77], [-0.0, 9.12, 14.26], [2.7, 11.61, 14.26], [2.7, 6.91, 14.4], [2.7, 8.96, 14.42], [-0.0, 11.77, 14.42], [-0.0, 11.75, 16.47], [2.7, 8.98, 16.47], [-0.0, 11.77, 18.52], [2.7, 8.96, 18.52], [2.7, 6.91, 18.54], [2.7, 11.61, 18.68], [-0.0, 9.12, 18.68], [2.78, 9.11, 21.01], [-0.13, 11.68, 21.03], [2.59, 13.77, 21.52], [0.04, 9.04, 21.24], [2.53, 11.74, 21.38], [2.33, 11.48, 23.4], [0.45, 9.3, 23.2], [2.71, 11.17, 25.45], [0.66, 9.47, 25.23], [1.88, 13.11, 26.03], [-0.66, 12.54, 24.75], [3.33, 8.79, 24.79], [2.76, 7.23, 37.53], [-0.0, 8.54, 37.57], [1.5, 10.29, 35.62], [4.11, 9.07, 35.64], [2.7, 7.25, 33.71], [0.1, 8.48, 33.7], [1.49, 10.29, 31.79], [4.09, 9.07, 31.79], [2.66, 7.26, 29.85], [0.03, 8.46, 29.86], [1.45, 10.32, 27.05], [4.14, 8.93, 27.95], [-1.02, 11.37, 37.53], [1.62, 12.68, 37.57], [3.13, 14.43, 35.62], [0.32, 13.21, 35.64], [-1.08, 11.4, 33.71], [1.72, 12.63, 33.7], [3.14, 14.44, 31.81], [0.34, 13.19, 31.75], [-1.02, 11.33, 29.7], [1.77, 12.66, 29.84], [3.2, 14.77, 27.79], [0.41, 13.27, 27.98], [0.6, 15.52, 37.53], [-2.17, 16.83, 37.57], [-0.66, 18.58, 35.62], [1.95, 17.36, 35.64], [0.54, 15.54, 33.71], [-2.07, 16.77, 33.7], [-0.66, 18.6, 31.84], [1.94, 17.37, 31.84], [0.57, 15.59, 29.92], [-2.04, 16.82, 29.94], [-0.71, 18.58, 27.82], [2.0, 17.41, 28.12], [2.22, 19.67, 37.53], [2.16, 0.24, 37.57], [3.67, 2.0, 35.62], [0.87, 0.77, 35.64], [2.16, 19.69, 33.71], [2.26, 0.19, 33.7], [3.64, 1.99, 31.83], [0.84, 0.77, 31.81], [2.13, 19.7, 29.92], [2.23, 0.19, 29.88], [3.49, 2.11, 27.79], [0.81, 0.74, 28.04], [1.14, 3.08, 37.53], [3.78, 4.39, 37.57], [-0.12, 6.14, 35.62], [2.49, 4.92, 35.64], [1.08, 3.11, 33.71], [3.88, 4.33, 33.7], [-0.14, 6.15, 31.81], [2.46, 4.93, 31.84], [1.03, 3.09, 29.94], [3.85, 4.31, 29.95], [-0.26, 5.98, 27.85], [2.45, 4.87, 28.17]], "relaxed_positions_A": [[0.0, 16.1, 7.23], [2.71, 18.45, 7.23], [2.7, 13.82, 7.51], [2.71, 15.87, 7.52], [0.0, 18.68, 7.51], [0.0, 18.65, 9.56], [2.7, 15.91, 9.56], [0.0, 18.68, 11.61], [2.7, 15.87, 11.61], [2.7, 13.82, 11.63], [2.7, 18.52, 11.77], [0.0, 16.03, 11.77], [2.7, 16.03, 14.26], [0.0, 18.52, 14.26], [0.0, 13.82, 14.4], [0.0, 15.87, 14.42], [2.7, 18.68, 14.42], [2.7, 18.66, 16.47], [0.0, 15.89, 16.47], [2.7, 18.68, 18.52], [0.0, 15.87, 18.52], [0.0, 13.82, 18.54], [0.0, 18.52, 18.68], [2.7, 16.03, 18.68], [-0.01, 16.02, 21.23], [2.62, 18.45, 21.22], [0.01, 20.7, 21.51], [2.69, 15.81, 21.69], [-0.1, 18.65, 21.52], [-0.33, 18.65, 23.56], [3.06, 15.37, 23.69], [-0.4, 18.56, 25.64], [3.48, 14.76, 25.62], [2.14, 0.2, 25.9], [2.25, 19.22, 25.34], [0.42, 16.0, 25.48], [0.0, 2.28, 7.23], [2.71, 4.63, 7.23], [0.0, 20.73, 7.51], [2.71, 2.05, 7.52], [0.0, 4.86, 7.51], [0.0, 4.83, 9.56], [2.7, 2.08, 9.56], [0.0, 4.86, 11.61], [2.7, 2.05, 11.61], [2.7, 0.0, 11.63], [2.7, 4.7, 11.77], [0.0, 2.21, 11.77], [2.7, 2.21, 14.26], [0.0, 4.7, 14.26], [0.0, 0.0, 14.4], [0.0, 2.05, 14.42], [2.7, 4.86, 14.42], [2.7, 4.84, 16.47], [0.0, 2.07, 16.47], [2.7, 4.86, 18.52], [0.0, 2.05, 18.52], [0.0, 0.0, 18.54], [0.0, 4.7, 18.68], [2.7, 2.21, 18.68], [0.11, 2.24, 21.22], [2.78, 4.68, 21.17], [0.06, 7.0, 21.29], [2.82, 2.02, 21.55], [0.08, 4.95, 21.48], [0.11, 5.34, 23.51], [3.11, 1.98, 23.59], [0.08, 5.48, 25.65], [3.44, 2.28, 25.62], [0.45, 7.54, 25.53], [2.88, 4.99, 25.12], [0.57, 2.88, 25.48], [2.71, 9.19, 7.23], [0.0, 11.54, 7.23], [0.0, 6.91, 7.51], [0.0, 8.96, 7.52], [2.71, 11.77, 7.51], [2.71, 11.74, 9.56], [0.0, 9.0, 9.56], [2.7, 11.77, 11.61], [0.0, 8.96, 11.61], [0.0, 6.91, 11.63], [0.0, 11.61, 11.77], [2.7, 9.12, 11.77], [0.0, 9.12, 14.26], [2.7, 11.61, 14.26], [2.7, 6.91, 14.4], [2.7, 8.96, 14.42], [0.0, 11.77, 14.42], [0.0, 11.75, 16.47], [2.7, 8.98, 16.47], [0.0, 11.77, 18.52], [2.7, 8.96, 18.52], [2.7, 6.91, 18.54], [2.7, 11.61, 18.68], [0.0, 9.12, 18.68], [2.77, 9.11, 21.04], [-0.14, 11.69, 21.06], [2.58, 13.78, 21.45], [0.04, 9.05, 21.2], [2.52, 11.74, 21.32], [2.35, 11.48, 23.35], [0.39, 9.33, 23.17], [2.67, 11.15, 25.4], [0.53, 9.59, 25.19], [1.91, 13.09, 26.03], [-0.64, 12.4, 24.84], [3.28, 8.77, 24.77], [2.79, 7.2, 37.57], [0.03, 8.51, 37.61], [1.53, 10.26, 35.65], [4.14, 9.04, 35.68], [2.73, 7.23, 33.75], [0.13, 8.46, 33.73], [1.5, 10.28, 31.79], [4.1, 9.06, 31.8], [2.66, 7.25, 29.88], [0.04, 8.44, 29.86], [1.45, 10.33, 27.04], [4.19, 8.88, 27.9], [-0.99, 11.35, 37.57], [1.65, 12.66, 37.61], [3.16, 14.41, 35.65], [0.36, 13.19, 35.68], [-1.05, 11.37, 33.75], [1.75, 12.6, 33.73], [3.15, 14.42, 31.82], [0.34, 13.19, 31.77], [-1.02, 11.33, 29.73], [1.77, 12.64, 29.82], [3.23, 14.79, 27.76], [0.4, 13.28, 27.96], [0.63, 15.5, 37.57], [-2.13, 16.8, 37.61], [-0.63, 18.56, 35.65], [1.98, 17.34, 35.68], [0.57, 15.52, 33.75], [-2.04, 16.75, 33.73], [-0.65, 18.59, 31.84], [1.94, 17.37, 31.87], [0.58, 15.58, 29.94], [-2.05, 16.82, 29.93], [-0.7, 18.59, 27.77], [2.01, 17.41, 28.08], [2.25, 19.64, 37.57], [2.19, 0.22, 37.61], [3.7, 1.97, 35.65], [0.9, 0.75, 35.68], [2.19, 19.67, 33.75], [2.29, 0.16, 33.73], [3.65, 1.97, 31.84], [0.84, 0.77, 31.84], [2.13, 19.7, 29.93], [2.21, 0.19, 29.86], [3.49, 2.12, 27.75], [0.79, 0.75, 28.01], [1.17, 3.06, 37.57], [3.81, 4.37, 37.61], [-0.09, 6.12, 35.65], [2.52, 4.9, 35.68], [1.11, 3.08, 33.75], [3.91, 4.31, 33.73], [-0.13, 6.13, 31.82], [2.46, 4.92, 31.87], [1.03, 3.07, 29.97], [3.83, 4.29, 29.96], [-0.24, 5.92, 27.83], [2.47, 4.85, 28.15]], "largest_force_eV_per_A": 0.06}, "notes_on_the_results": {"warnings": ["The Fermi level has reached r²SCAN's own conduction band, whose carriers hold it back, so the barriers are less sure. The edges are read just behind the relaxed atoms.", "The joined cell has rearranged, moving an atom of O in KAgO by 1.4 Å, and another search could end elsewhere."]}, "run_times": ["structure search with the learned potential PET-MAD and D3 (168 atoms): 312 s on 16 vCPUs (AMD EPYC).", "r²SCAN+rVV10 potentials and edges of a bulk crystal in our DFT code (12 atoms): 13 s on 16 vCPUs (AMD EPYC).", "HSE06 band edges of a bulk crystal in our DFT code (12 atoms): 20 s on 16 vCPUs (AMD EPYC).", "r²SCAN+rVV10 relaxation of a slab in our DFT code, 3 runs (60 to 168 atoms): 76 to 1,164 s each on 16 vCPUs (AMD EPYC, Intel Xeon).", "r²SCAN+rVV10 single point of a slab in our DFT code, 3 runs (60 to 168 atoms): 112 to 459 s each on 16 vCPUs (AMD EPYC, Intel Xeon)."]}